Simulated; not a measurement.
{"formula": "Fr2Mg2Te3", "space_group": "C2/m", "property": "relaxed structure and formation energy", "method": {"name": "r²SCAN+rVV10", "program": "dft", "known_error": "On compounds with a large volume per atom in our tests, it missed measured formation enthalpies by 0.06 eV per atom and volumes by 1.7% on average."}, "notes": ["A learned potential took the relaxation's first steps, and DFT finished it. No distortion of lower symmetry was looked for, except any that an order of spins or orbitals brings, so the crystal may be unstable against one.", "The values with spin–orbit coupling rest on a further run, with no atom moved. All the others leave it out.", "The hull is built from a list of measured and predicted phases of these elements, in the same method. Most of those were relaxed by a learned potential and then loosely by DFT, which in a few left the potential's cell as it was.", "A label such as Te1 counts that element's sites, in the structure's order.", "Our list of phases has no other structure of this formula, so none was compared.", "Nearly all the compounds of Fr from which the hull is built are copies of like elements' compounds, so a missing competing phase is likelier than usual.", "Francium has no stable isotope, so this crystal is radioactive.", "The gap in r²SCAN+rVV10 is typically 20 to 30% too narrow, by our tests."], "structure": {"cell": {"a": 15.327, "b": 4.669, "c": 9.595, "beta": 123.26}, "sites": [["Fr", "4i", 0.4317, 0, 0.6471], ["Mg", "4i", 0.195, 0, 0.0653], ["Te", "2a", 0, 0, 0], ["Te", "4i", 0.1891, 0, 0.7627]], "relaxed_in": "r²SCAN+rVV10", "before_relaxation": {"source": "a guess, made by putting other elements into another crystal's structure, with its cell estimated from like compounds, by learned potentials and a fit to DFT's volumes", "space_group": "C2/m", "cell": {"a": 15.655, "b": 4.735, "c": 9.573, "beta": 123.34}, "sites": [["Fr", "4i", 0.438, 0, 0.6528], ["Mg", "4i", 0.1941, 0, 0.0677], ["Te", "2a", 0, 0, 0], ["Te", "4i", 0.1895, 0, 0.7608]]}}, "values": {"formation_energy_eV_per_atom": -1.176, "energy_above_hull_meV_per_atom": 39, "band_gap_eV": 1.95, "gap_is_direct": false, "least_direct_gap_eV": 2.0, "density_g_per_cm3": 5.08, "volume_Å3_per_atom": 41.01, "magnetic_order": "none", "formation_energy_with_spin_orbit_eV_per_atom": -1.172, "band_gap_with_spin_orbit_eV": 1.87, "least_direct_gap_with_spin_orbit_eV": 1.9, "dimensions_of_bonding": 3, "is_polar": false, "nearest_neighbours_Å": {"Mg–Te": 2.7, "Fr–Te": 3.76}, "neighbours": {"Fr": "7 Te at 3.76 to 4.42 Å and 1 Fr at 4.34 Å", "Mg": "4 Te (1 at 2.70, 2 at 2.85 and 1 at 2.86 Å) [MgTe₄ tetrahedron, angles 105 to 113°]", "Te1": "2 Mg at 2.70 Å (180° apart) and 4 Fr at 3.76 Å", "Te2": "3 Mg (2 at 2.85 and 1 at 2.86 Å) and 5 Fr (2 at 4.04, 2 at 4.18 and 1 at 4.42 Å)"}, "shortest_distances_of_other_pairs_Å": {"Mg–Mg": 3.49}, "lowest_mixture_of_other_formulas": [{"formula": "Fr2Mg3Te4", "space_group": "Ibam", "share_of_atoms": 0.643, "formation_energy_eV_per_atom": -1.203, "structure_is_by_analogy": true}, {"formula": "Fr2MgTe2", "space_group": "Ibam", "share_of_atoms": 0.357, "formation_energy_eV_per_atom": -1.236, "structure_is_by_analogy": true}], "energy_above_that_mixture_meV_per_atom": 39}, "notes_on_the_results": {"notes": ["Through its 4 Te, Mg shares edges with 2 Mg, and corners with 3 Mg (Mg–Te–Mg 110 to 180°). That count leaves out Fr.", "The formation energy is relative to bcc Fr (a calculated form, as the solid has never been made), hcp Mg and trigonal Te.", "The relaxed crystal is itself among the listed phases, one built by analogy with a form of Cs₂Mg₂Te₃.", "No moments survive from a start with parallel spins.", "The band gap is indirect, from the zone-boundary point k = (1, 0, −0.5) to Γ. The least direct gap lies at Γ. Here k is in the reciprocal axes of the conventional cell."]}, "run_times": {"relaxation_and_ground_state": ["The learned potential PET-MAD, first guess at the structure, which DFT may not use (7 atoms): 13 s on 4 vCPUs (AMD EPYC).", "r²SCAN+rVV10 single point, 2 runs (7 atoms): 29 s (24 k-points) and 55 s (36 k-points, spin-polarised) on 4 vCPUs (Intel Xeon).", "r²SCAN+rVV10 relaxation (7 atoms, 36 k-points, 8 steps): 3.6 min on 4 vCPUs (Intel Xeon).", "r²SCAN+rVV10 relaxation (7 atoms, 135 k-points, 4 steps): 46 s on 16 vCPUs (Intel Xeon).", "r²SCAN+rVV10 single point with band energies (7 atoms, 40 k-points, bands at 86 k-points): 24 s on 16 vCPUs (Intel Xeon).", "r²SCAN+rVV10 single point with band energies, 2 runs (7 atoms, 40 k-points): 26 s (bands at 11 k-points) and 37 s (bands at 21 k-points) on 4 vCPUs (Intel Xeon).", "r²SCAN+rVV10+SOC single point with band energies (7 atoms, 24 k-points, bands at 11 k-points): 50 s on 16 vCPUs (Intel Xeon).", "Together these used 57 vCPU-minutes."]}}